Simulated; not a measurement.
{"material": "amorphous Ge₂₃Sb₁₅Se₄₃.₄S₁₈.₆", "family": "chalcogenide glasses", "design": {"Ge": 23, "As": 0, "Sb": 15, "Si": 0, "Ga": 0, "chalcogens": {"Se": 70, "S": 30}}, "nominal_atomic_percent": {"Ge": 23, "Sb": 15, "Se": 43.4, "S": 18.6}, "method": "One small cell of this glass, which a learned potential quenched from the melt. r²SCAN-D3 in the DFT code relaxed the atoms without spin, in a cell whose volume the potential had set, and HSE06 was run on the result. A gap lies between a cell's highest filled and lowest empty levels at Γ. The gap without tail states leaves about four orbitals per hundred atoms out of each band. The formation energy is from the elements' crystals, with no correction. The quench is many orders of magnitude faster than any real melt's, and the glass has no hydrogen or pores, so a deposited film may be denser or lighter. This composition may crystallise or unmix when it is really melted. In tests r²SCAN-D3 lowered the potential's resting cells by 20 to 75 meV/atom, so the potential's structures are approximate.", "check_against_measurements": "None of these values has been checked against measurements.", "atoms_in_the_cell": {"Ge": 18, "S": 15, "Sb": 12, "Se": 35}, "shows_crystalline_order": false, "formation_energy_ev_per_atom": -0.216, "r2scan_gap_ev": 1.297, "r2scan_gap_without_tail_states_ev": 1.822, "hse06_gap_ev": 1.753, "hse06_gap_without_tail_states_ev": 2.313, "relaxation": {"converged": true, "steps": 17, "energy_change_ev": -1.371, "largest_force_left_ev_per_angstrom": 0.059}, "structure_from_the_learned_potential": {"cubic_cell_side_angstrom": 13.378, "positions_angstrom": {"Ge": [[5.684, 7.594, 10.811], [6.592, 3.694, 5.18], [0.564, 5.975, 5.578], [9.703, 3.11, 6.631], [8.668, 9.737, 9.46], [1.972, 13.082, 2.839], [3.043, 13.081, 12.9], [9.927, 0.855, 12.145], [6.775, 6.165, 5.295], [3.132, 2.176, 12.96], [3.546, 5.596, 5.989], [10.697, 4.433, 0.131], [10.446, 10.21, 12.527], [13.082, 11.874, 7.817], [6.013, 11.505, 7.987], [10.806, 3.536, 9.972], [4.763, 12.464, 4.251], [12.268, 7.481, 0.717]], "S": [[4.479, 9.411, 11.28], [11.903, 11.311, 6.011], [1.026, 10.06, 7.894], [1.26, 12.481, 0.817], [0.394, 7.374, 12.432], [5.148, 6.959, 6.644], [0.424, 1.061, 3.611], [6.661, 2.433, 3.32], [10.752, 4.596, 7.973], [12.045, 5.461, 1.629], [1.017, 0.241, 7.343], [11.06, 11.843, 0.567], [6.159, 11.147, 3.108], [8.056, 0.792, 0.233], [12.585, 2.193, 10.016]], "Sb": [[0.25, 9.605, 5.575], [3.575, 0.334, 9.225], [9.515, 7.407, 3.712], [13.007, 2.311, 7.573], [1.614, 9.307, 0.103], [5.513, 9.39, 0.125], [12.362, 9.888, 10.687], [7.171, 9.806, 4.89], [5.445, 3.769, 10.879], [1.727, 3.125, 3.256], [8.963, 2.409, 2.439], [8.791, 12.172, 1.546]], "Se": [[4.109, 5.909, 10.308], [2.662, 11.338, 4.294], [5.147, 3.361, 0.043], [10.722, 8.551, 9.222], [12.999, 4.057, 4.606], [4.037, 0.91, 2.81], [8.504, 11.34, 7.722], [13.356, 9.022, 2.127], [3.02, 2.664, 10.53], [12.164, 7.468, 5.992], [2.389, 6.623, 4.16], [9.697, 4.084, 4.43], [1.768, 5.55, 7.576], [8.463, 4.573, 0.796], [8.818, 6.984, 6.219], [2.264, 12.177, 10.845], [11.762, 12.219, 9.743], [8.835, 2.374, 10.468], [11.053, 5.418, 11.382], [9.594, 9.995, 3.999], [6.807, 7.079, 12.799], [5.997, 13.135, 9.895], [8.322, 10.809, 11.568], [10.023, 8.17, 0.315], [5.705, 13.332, 6.195], [6.834, 7.544, 3.256], [7.469, 2.839, 7.257], [11.436, 2.175, 0.29], [7.14, 7.971, 8.965], [4.228, 3.373, 5.7], [5.029, 12.231, 0.345], [1.29, 3.266, 0.637], [10.872, 1.075, 6.751], [9.581, 0.067, 3.638], [3.567, 8.19, 1.378]]}}, "structure_relaxed_by_dft": {"cubic_cell_side_angstrom": 13.378, "positions_angstrom": {"Ge": [[6.049, 7.167, 10.996], [6.366, 3.768, 5.264], [0.387, 5.892, 5.286], [9.59, 3.259, 6.583], [8.699, 9.55, 9.406], [2.038, 12.955, 2.944], [3.014, 12.833, 13.032], [9.765, 0.988, 12.065], [6.64, 6.234, 5.309], [3.146, 1.968, 12.938], [3.369, 5.694, 6.008], [10.509, 4.703, 13.29], [10.625, 10.417, 12.375], [13.214, 12.025, 7.665], [5.718, 11.442, 8.112], [10.637, 3.79, 9.97], [4.781, 12.488, 4.48], [12.427, 7.553, 0.718]], "S": [[4.977, 9.095, 11.376], [12.313, 11.354, 5.725], [1.234, 10.289, 7.98], [1.254, 12.336, 0.961], [0.529, 7.383, 12.46], [4.983, 7.099, 6.57], [0.548, 0.91, 3.849], [6.408, 2.687, 3.341], [10.684, 4.732, 7.904], [11.849, 5.569, 1.536], [0.972, 0.531, 7.414], [11.1, 12.077, 0.417], [6.462, 11.401, 3.55], [7.947, 0.793, 0.302], [12.411, 2.442, 10.107]], "Sb": [[0.565, 9.54, 5.693], [3.404, 0.038, 9.332], [9.52, 7.352, 3.768], [12.866, 2.525, 7.644], [1.862, 9.196, 0.209], [5.664, 9.449, 0.336], [12.439, 10.026, 10.449], [7.283, 9.745, 5.262], [5.48, 3.192, 10.585], [1.843, 2.961, 3.335], [8.76, 2.453, 2.379], [8.858, 12.198, 1.528]], "Se": [[4.419, 5.602, 10.391], [2.802, 11.11, 4.234], [5.307, 2.92, 13.162], [10.826, 8.572, 9.069], [12.972, 3.864, 4.425], [4.073, 0.797, 2.893], [8.239, 11.205, 7.692], [0.217, 8.938, 2.232], [2.813, 2.41, 10.501], [12.078, 7.508, 5.601], [2.315, 6.457, 3.997], [9.601, 4.168, 4.41], [1.495, 5.839, 7.436], [8.131, 4.863, 0.468], [8.666, 7.075, 6.253], [2.131, 11.941, 11.047], [11.697, 12.284, 9.446], [8.626, 2.672, 10.448], [10.834, 5.788, 11.23], [9.554, 9.967, 4.08], [7.437, 6.954, 12.941], [5.861, 13.103, 10.031], [8.438, 10.764, 11.445], [10.289, 8.418, 0.26], [5.409, 0.036, 6.506], [6.818, 7.443, 3.265], [7.353, 2.974, 7.267], [11.224, 2.487, 0.123], [7.289, 7.655, 9.038], [4.084, 3.438, 6.037], [5.073, 11.973, 0.39], [1.371, 3.055, 0.643], [10.775, 1.241, 6.771], [9.658, 0.303, 3.508], [3.806, 8.025, 1.401]]}}, "run_times": ["a learned potential's quench at 0.5 K/ps in LAMMPS, 4 melts to a run, 4 runs (399 to 401 atoms): 5,970 to 8,384 s each on 4 vCPUs (AMD EPYC).", "a learned potential's quench of 6 small cells in LAMMPS (81 atoms): 233 s on 4 vCPUs (AMD EPYC).", "r²SCAN-D3 relaxation, 6 runs (79 to 81 atoms): 71 to 382 s each on 16 vCPUs (AMD EPYC).", "r²SCAN-D3 single point, 6 runs (79 to 81 atoms): 9 to 21 s each on 16 vCPUs (AMD EPYC, Intel Xeon).", "HSE06 single point, 6 runs (79 to 81 atoms): 26 to 41 s each on 16 vCPUs (AMD EPYC, Intel Xeon)."]}